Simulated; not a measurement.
{"title": "Ordered monolayers of R–SH (R = octyl) on bare anatase TiO₂(101)", "method": "Plane-wave PAW DFT in VASP 6.6.1, at 0 K with no vibrations. rev-vdW-DF2 relaxed the structures, and r²SCAN+rVV10, optB88-vdW and BEEF-vdW are single points on those. The three vdW-DFs use VASP's recommended PAW datasets at 500 eV, and r²SCAN+rVV10 harder ones at 600 eV. The single points have real-space projectors, a dipole correction and on a metal a finer mesh of k-points than the relaxations. Smearing is Gaussian, of 0.15 eV on a metal and otherwise 0.03, and energies are extrapolated to none. At each density, rigid molecules with extended chains were packed from random starts, the learned potential PET-MAD-S with D3 relaxed and varied the best of those, and DFT relaxed the lowest few. The free molecule is the lowest of up to four conformers, with its chain extended. A second search on the potential began from the lowest arrangements of the heads and their protons that it had found with ethyl tails.", "known_errors": "This kind of calculation missed our marks against measured monolayers, each of which was compared at its measured density, or else at the one with the lowest energy per molecule. For 33 layers the change of work function was off by 0.5 to 0.6 eV (69 to 87%, by the functional), mostly too negative, which is about as poor as guessing one value. Only 8 of those were measured from a clean face, and there rev-vdW-DF2 was off by 0.4 eV (56%). The tilts of 22 were off by 23° (109%), mostly too large. The thicknesses of 13 were off by 18%, and the densities of 18 by 19%, both mostly too small. The energies are unchecked. A second, harder search of 55 random layers found a packing over 0.1 eV lower for 3 of them, by up to 0.3 eV (16%). It moved their changes of work function, which depend strongly on the packing, by about 0.14 eV (12%) on average, and by up to 1.6 eV. Finer k-points moved 16 layers' energies by at most 0.02 eV (0.3% on average). The layer is a perfect crystal with at most three molecules in its cell, on a flat face. So small a cell can space the heads unevenly, which overstates a layer's crowding. A real layer has disordered chains, domains and pinholes, and may rebuild the face, as thiolates do on Cu, Ag and Au by binding adatoms. The search started from the stated form of the head, with acidic protons free to move, so another form may be lower. No barrier to forming the layer, or to its falling apart, was calculated. The energies leave out the entropy that a gas loses on binding, and any solvent, so they don't by themselves say which density forms. ", "face": {"name": "bare anatase TiO₂(101)", "made": "The slab was cut from the bulk crystal, with 4 corrugated layers, of which the lowest is held. Its back is bare and relaxed. It keeps the lattice constants of r²SCAN+rVV10, and was relaxed again in each layer's own cell."}, "molecule": {"formula": "C₈H₁₈S", "smiles": "SCCCCCCCC", "R": "octyl"}, "equation": "R–SH → RS* + H*", "notation": "* marks what is on the face, and a negative energy is downhill from the clean face and the gas. The H* is on one of the face's anions. A tilt is from the face's normal, and the thickness runs from the clean face's highest atom to each molecule's highest, both other than H, and is averaged over the cell's molecules. The change of work function is that of the vacuum level over the face, against that under the slab. It leaves out band bending.", "layers": [{"molecules_per_nm²": 5.17, "area_per_molecule_Å²": 19.3, "molecules_in_the_cell": 2, "k_points": "3×3", "energy_of_the_equation_per_molecule_eV": {"rev-vdW-DF2": -1.33, "r²SCAN+rVV10": -1.46, "optB88-vdW": -1.68, "BEEF-vdW": -0.75}, "energy_per_area_in_rev-vdW-DF2_eV_per_nm²": -6.9, "change_of_work_function_eV": {"rev-vdW-DF2": -1.34, "r²SCAN+rVV10": -1.31, "optB88-vdW": -1.34, "BEEF-vdW": -1.29}, "tilt_of_each_tail_degrees": [28, 31], "thickness_Å": 10.6, "gauche_bonds_within_the_cell's_tails": 0, "each_molecule's_bonds_to_the_face_Å": ["S–Ti 2.73", "S–Ti 2.47"], "packings_relaxed_with_the_potential": 442, "DFT's_other_packings_above_it_eV_per_molecule": [0.07, 0.07, 0.09], "notes_on_the_results": {"doubts": ["Protons moved as it relaxed. In each cell the molecules have given 1 to the face, where by the equation they give 2. The values are of the relaxed structure."]}}, {"molecules_per_nm²": 3.45, "area_per_molecule_Å²": 29.0, "molecules_in_the_cell": 2, "k_points": "2×2", "energy_of_the_equation_per_molecule_eV": {"rev-vdW-DF2": -1.34, "r²SCAN+rVV10": -1.41, "optB88-vdW": -1.69, "BEEF-vdW": -1.01}, "energy_per_area_in_rev-vdW-DF2_eV_per_nm²": -4.6, "change_of_work_function_eV": {"rev-vdW-DF2": -1.54, "r²SCAN+rVV10": -1.57, "optB88-vdW": -1.55, "BEEF-vdW": -1.53}, "tilt_of_each_tail_degrees": [52, 49], "thickness_Å": 8.1, "gauche_bonds_within_the_cell's_tails": 0, "each_molecule's_bonds_to_the_face_Å": ["S–Ti 2.78", "S–Ti 2.77"], "packings_relaxed_with_the_potential": 431, "DFT's_other_packings_above_it_eV_per_molecule": [0.03, 0.19], "doubts": ["Some of these results are doubtful; see the notes after them."], "notes_on_the_results": {"doubts": ["Protons moved as it relaxed. In each cell the molecules have given none to the face, where by the equation they give 2. The values are of the relaxed structure."]}}, {"molecules_per_nm²": 2.58, "area_per_molecule_Å²": 38.7, "molecules_in_the_cell": 1, "k_points": "3×3", "energy_of_the_equation_per_molecule_eV": {"rev-vdW-DF2": -1.38, "r²SCAN+rVV10": -1.46, "optB88-vdW": -1.72, "BEEF-vdW": -1.08}, "energy_per_area_in_rev-vdW-DF2_eV_per_nm²": -3.6, "change_of_work_function_eV": {"rev-vdW-DF2": -1.29, "r²SCAN+rVV10": -1.32, "optB88-vdW": -1.3, "BEEF-vdW": -1.29}, "tilt_of_each_tail_degrees": [63], "thickness_Å": 6.3, "gauche_bonds_within_the_cell's_tails": 0, "each_molecule's_bonds_to_the_face_Å": ["S–Ti 2.70"], "packings_relaxed_with_the_potential": 205, "DFT's_other_packings_above_it_eV_per_molecule": [0.03, 0.25], "doubts": ["Some of these results are doubtful; see the notes after them."], "notes_on_the_results": {"doubts": ["Protons moved as it relaxed. In each cell the molecules have given none to the face, where by the equation they give 1. The values are of the relaxed structure."]}}], "between_the_densities": {"molecules_per_nm²_with_the_lowest_energy_per_molecule": {"rev-vdW-DF2": 2.58, "r²SCAN+rVV10": 2.58, "optB88-vdW": 2.58, "BEEF-vdW": 2.58}, "one_density_is_within_0.05_eV_of_the_lowest_in_every_method": true, "energy_of_each_added_molecule_eV": {"from 2.58 to 3.45 per nm²": {"rev-vdW-DF2": -1.2, "r²SCAN+rVV10": -1.3, "optB88-vdW": -1.6, "BEEF-vdW": -0.8}, "from 3.45 to 5.17 per nm²": {"rev-vdW-DF2": -1.3, "r²SCAN+rVV10": -1.6, "optB88-vdW": -1.7, "BEEF-vdW": -0.2}}, "note": "An added molecule's energy is a small difference between two layers, which magnifies their errors several times."}, "structure_of_one_layer": {"molecules_per_nm²": 5.17, "cell_Å": [[1.888, 5.124, 0.0], [-7.55, 0.0, 0.0], [0.0, 0.0, 42.0]], "atoms_Å": ["O -3.78 1.53 1.00 held", "Ti -3.78 3.12 1.88 held", "O -5.66 3.63 1.66 held", "O -3.78 5.08 2.40 held", "Ti -3.78 0.34 2.41 held", "O -3.78 2.17 3.38 held", "O -5.67 5.03 4.48", "Ti -0.00 1.65 5.32", "O -5.67 2.07 5.39", "O -0.00 3.57 5.98", "Ti -5.67 3.93 6.08", "O 0.00 0.63 6.89", "O -5.67 3.55 8.05", "Ti -0.01 0.22 8.80", "O -5.67 0.62 8.94", "O -0.01 2.11 9.52", "Ti -5.67 2.46 9.68", "O -5.64 4.32 10.42", "O -5.71 2.13 11.63", "Ti -5.69 3.96 12.30", "O 0.01 4.29 12.46", "O -0.02 0.66 13.15", "Ti -5.64 1.00 13.27", "O -5.59 2.87 14.00", "O -0.00 1.53 1.00 held", "Ti -0.00 3.12 1.88 held", "O -1.89 3.63 1.66 held", "O -0.00 5.08 2.40 held", "Ti -0.00 0.34 2.41 held", "O -0.00 2.17 3.38 held", "O -1.89 5.04 4.47", "Ti -3.78 1.65 5.33", "O -1.89 2.07 5.39", "O -3.78 3.56 5.98", "Ti -1.89 3.94 6.06", "O -3.78 0.63 6.89", "O -1.90 3.55 8.02", "Ti -3.78 0.22 8.85", "O -1.89 0.61 8.92", "O -3.78 2.10 9.54", "Ti -1.89 2.49 9.61", "O -1.90 4.29 10.41", "O -1.89 2.08 11.55", "Ti -1.87 3.90 12.41", "O -3.77 4.34 12.50", "O -3.76 0.66 13.13", "Ti -1.88 1.14 13.15", "O -1.88 2.81 13.92", "S -0.11 5.24 15.68", "C -0.65 6.73 16.58", "C -1.04 6.45 18.03", "C -1.46 7.73 18.76", "C -1.79 7.49 20.23", "C -2.21 8.76 20.97", "C -2.50 8.53 22.45", "C -2.93 9.80 23.20", "C -3.23 9.55 24.67", "H -1.48 7.18 16.02", "H 0.19 7.44 16.52", "H -0.20 5.97 18.56", "H -1.88 5.72 18.04", "H -2.32 8.19 18.24", "H -0.64 8.47 18.68", "H -0.92 7.04 20.73", "H -2.60 6.74 20.30", "H -1.41 9.52 20.86", "H -3.10 9.20 20.48", "H -3.29 7.76 22.55", "H -1.61 8.10 22.94", "H -3.82 10.23 22.70", "H -2.13 10.56 23.10", "H -2.33 9.19 25.21", "H -3.57 10.46 25.18", "H -4.01 8.78 24.79", "S -5.69 0.11 15.57", "C -6.35 1.52 16.55", "C -6.72 1.18 17.99", "C -7.12 2.45 18.74", "C -7.46 2.27 20.23", "C -7.86 3.59 20.89", "C -8.16 3.49 22.38", "C -8.59 4.83 22.98", "C -8.89 4.77 24.48", "H -7.21 1.94 16.01", "H -5.57 2.30 16.57", "H -5.87 0.69 18.50", "H -7.55 0.44 18.00", "H -7.98 2.92 18.23", "H -6.30 3.19 18.66", "H -6.59 1.83 20.76", "H -8.27 1.53 20.34", "H -7.05 4.33 20.73", "H -8.74 4.00 20.36", "H -8.96 2.74 22.55", "H -7.27 3.11 22.92", "H -9.48 5.19 22.44", "H -7.80 5.58 22.79", "H -7.98 4.54 25.06", "H -9.30 5.72 24.85", "H -9.63 3.98 24.70", "H -5.18 3.36 14.76", "H -1.38 4.74 15.56"]}, "run_times": ["rev-vdW-DF2 relaxation of a molecule in VASP, with the learned potential PET-MAD-S choosing the steps, 2 runs (27 atoms): 268 to 273 s each on 32 vCPUs (AMD EPYC).", "single points of a molecule in VASP, in rev-vdW-DF2, optB88-vdW, BEEF-vdW (27 atoms): 271 s on 32 vCPUs (AMD EPYC).", "single points of a molecule in VASP, in r²SCAN+rVV10 (27 atoms): 659 s on 32 vCPUs (AMD EPYC).", "search over packings with the learned potential PET-MAD-S and D3, 12 runs (66 to 126 atoms): 519 to 1,586 s each on 32 vCPUs (AMD EPYC, Intel Xeon).", "rev-vdW-DF2 relaxation in VASP, with the learned potential PET-MAD-S choosing the steps, 13 runs (72 to 126 atoms): 449 to 1,622 s each on 32 vCPUs (AMD EPYC, Intel Xeon).", "rev-vdW-DF2 relaxation in VASP, with the learned potential PET-MAD-S choosing the steps, 3 runs (48 atoms): 508 to 887 s each on 16 vCPUs (AMD EPYC, Intel Xeon).", "single points in VASP, in rev-vdW-DF2, optB88-vdW, BEEF-vdW, 4 runs (72 to 126 atoms): 559 to 808 s each on 32 vCPUs (AMD EPYC).", "single points in VASP, in r²SCAN+rVV10, 5 runs (48 to 126 atoms): 958 to 1,516 s each on 32 vCPUs (AMD EPYC, Intel Xeon).", "single points in VASP, in rev-vdW-DF2, with spin, 3 runs (75 to 126 atoms): 602 to 702 s each on 32 vCPUs (AMD EPYC).", "single points in VASP, in rev-vdW-DF2, optB88-vdW, BEEF-vdW (48 atoms): 665 s on 16 vCPUs (Intel Xeon).", "search over packings with the learned potential PET-MAD-S and D3, 6 runs (57 to 75 atoms): 219 to 405 s each on 16 vCPUs (AMD EPYC, Intel Xeon)."]}